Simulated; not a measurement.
{"formula": "InCmBr6", "space_group": "C2", "property": "effective masses", "method": {"name": "r²SCAN+rVV10 without spin–orbit coupling or phonons, as the bare bands' conductivity masses, averaged over each edge's carriers at 300 K", "program": "The DFT code and BoltzTraP2 26.3.1", "known_error": "We have no test on magnets or on f bands, whose masses depend strongly on the functional."}, "notes": ["The layers lie in the ab plane.", "A carrier's mass is the harmonic mean over directions.", "The distance to the next band is the least at one k-point, among the states within 0.1 eV of the edge.", "A density-of-states mass is that of one band with both spins which would hold as many carriers.", "The moments are held in their order, which a real crystal may have lost at 300 K. Another order, even of nearly the same energy, can halve or double a heavy mass.", "In reality an actinide's 5f bands are much changed by spin–orbit coupling and by correlation, which are left out, so the figures for any edge that is made of them are only a rough guide.", "The remaining notes are on the crystal's structure and ground state.", "Nearly all the compounds of Cm from which the hull is built are copies of like elements' compounds, so a missing competing phase is likelier than usual.", "The gap of a halide in r²SCAN+rVV10 is typically 25 to 35% too narrow, by our tests.", "With spin–orbit coupling a gap in r²SCAN+rVV10 is usually too narrow, so it needn't be nearer the real one than the gap without.", "r²SCAN+rVV10 can choose the wrong magnetic order, or give one to a crystal that really has none."], "caution": "The crystal's structure or ground state is in some doubt; see the notes after the results.", "values": {"electron_mass_mₑ": 0.89, "electron_masses_by_direction_mₑ": {"at 10° from [101]": 0.66, "along b": 0.81, "at 12° from [10−1]": 1.6}, "electron_mass_within_layers_mₑ": 0.86, "electron_density_of_states_mass_mₑ": 0.6, "effective_density_of_conduction_states_at_300_K_per_cm3": 1.2e+19, "conduction_bottom_at": "Γ", "distance_to_the_next_conduction_band_of_its_spin_eV": 0.44, "distance_to_the_conduction_bottom_of_the_other_spin_eV": 0.04, "hole_mass_mₑ": 1.9, "hole_masses_by_direction_mₑ": {"at 12° from the normal to the ab plane": 0.82, "at 12° from a": 4.1, "along b": 6.8}, "hole_mass_within_layers_mₑ": 4.6, "hole_density_of_states_mass_mₑ": 1.6, "effective_density_of_valence_states_at_300_K_per_cm3": 5.3e+19, "valence_top_at": "Γ", "distance_to_the_next_valence_band_of_its_spin_eV": 0.07, "distance_to_the_valence_top_of_the_other_spin_eV": 0.26}, "structure": {"cell": {"a": 6.972, "b": 12.083, "c": 6.739, "beta": 109.98}, "sites": [["In", "2a", 0, 0, 0], ["Cm", "2a", 0, 0.668, 0], ["Br", "4c", 0.2359, 0.843, 0.2541], ["Br", "4c", 0.2334, 0.0004, 0.755], ["Br", "4c", 0.2596, 0.6568, 0.7498]], "relaxed_in": "r²SCAN+rVV10", "starting_structure": "a guess, made by putting other elements into another crystal's structure, with its cell estimated from like compounds, by learned potentials and a fit to DFT's volumes"}, "ground_state": {"method": "r²SCAN+rVV10", "program": "dft", "energy_above_hull_meV_per_atom": 41, "magnetic_order": "ferromagnetic", "kind_of_order_is_decided_in_this_method": false}, "notes_on_the_results": {"notes": ["The remaining notes are on the crystal's structure and ground state.", "The magnetic order is undecided, since the lowest states are too close to rank with confidence.", "The gap depends on the order: in r²SCAN+rVV10 and on the same k-points, another state, with opposed spins and no net moment, has a gap that is 0.11 eV wider."]}, "run_times": {"this_property": ["r²SCAN+rVV10 single point with band energies, 5 runs (8 atoms, 160 k-points, spin-polarised): from 43 s (bands at 68 k-points) to 2.2 min (bands at 320 k-points) on 16 vCPUs (Intel Xeon), summing to 8.1 min.", "BoltzTraP2, band interpolation and Boltzmann transport (8 atoms, 9 bands, 579 irreducible k-points): 8 s on 4 vCPUs (AMD EPYC).", "Together these used 2.2 vCPU-hours."]}}